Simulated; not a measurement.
{"film": "amorphous Ga–Zn oxide (Ga:Zn = 1:5)", "defect": "an added N₂ molecule", "method": "Plane-wave PAW DFT in our DFT code, at the one k-point (¼, ¼, ¼) and at the film's own fixed lattice. r²SCAN found the structures, with the middle of a smooth cutoff at 330 eV in the searches and then at 540 eV. HSE06, DD-PBE0 and HISS are single points at those structures, at 510 eV. DD-PBE0 has 1/ε∞ = 0.288 of exact exchange, by the film's calculated ε∞, and HISS is a double range-separated hybrid. An even number of electrons was relaxed without spin, and then tested for a lower magnetic state in r²SCAN, but not in the hybrids. \"HSE06, relaxed\" is no single point, but has each structure converged again in HSE06. At each charge DFT relaxed starting structures about the site. Where a first round of those gave a form of the wanted sort, with an even number of electrons, a learned potential proposed more. The lowest form of that sort was taken, which needn't be the lowest in the cell. Where hops were searched, it then settled, step by step, into any lower minimum that it reaches with its charge kept, either over less than 0.2 eV or, if that minimum is no hop away, by a way no higher than its lowest hop. The film wasn't annealed about it. Only whole, neutral N₂ was searched. The first starts lay within about 3.5 Å of the chosen O, and were followed wherever they relaxed to. No dispersion correction was added, which would lower a molecule's energy in the film. Its turning and rattling are treated as harmonic vibrations, which is crude in a wide void. A hop moves the defect by over 1.5 Å, or changes which anions are bonded to each other. It keeps its charge all the way, and in r²SCAN has a barrier back of at least 0.15 eV. Ways on which the charge leaves for a band weren't aimed at, and don't count. A hop may only cross the void that it's in, and leaving that can take several times as much, so the lowest doesn't show how mobile it is. It starts beside its cell's widest void, so the barriers to leaving that are probably higher than those between narrower places. A hop's barrier is r²SCAN's highest saddle over the start, with no zero-point energy or correction for images. Where it has several, those within 0.1 eV of that one were tested too, and some lower ones, as where its prefactor is large. Its rate adds the waiting time over any of them that lengthens the wait by a quarter or more in some method. An untested one may still be the slowest. A rate is along that one way, and counts no time in any minimum but the start. A hop's end may fall further. A single hop may be undone, so these aren't the activation energies of diffusion. Rates are from harmonic transition-state theory with quantum modes and no thermal expansion, times Skodje and Truhlar's tunnelling factor for a parabolic barrier. A prefactor is one saddle's rate divided by exp(−barrier/kT), so it includes the zero-point energy, which the barrier leaves out. Every method's rate has r²SCAN's prefactor, in which any other mode within 15 cm⁻¹ of zero counts as 15. A hop is a site's lowest of its sort in r²SCAN, even where the defect would sooner ionise. A site has no value where none of that sort was converged, and may have none where its search suggests a lower one, so those that have one needn't be typical. Nor has it one in a method in which the hop is shallow, with a filled level at its start or a counted saddle over the conduction edge or within 0.3 eV of it. Of a site's hops that end with the same sort of bonds among anions, only the lowest counts, and none does where a lower way was left unjoined. Two sites that lead to one form and hop count once. Each quantity is over the sites that have it in all the methods shown, if there are at least four, and a method that lacks over a fifth of its sites isn't shown. Any groups are by the metals about the defect's anion at the start.", "film's_making": "The film is modelled by 7 cubic, periodic and stoichiometric cells of 150 atoms, with no surface and no hydrogen of their own. A learned potential cooled each from a melt, at 30 K/ps from 1,900 to 700 K, at no pressure. Most compositions were cooled more slowly, but those like this one then tend to crystallise. 1 more of this film's cells was dropped for beginning to crystallise. r²SCAN relaxed the cells to zero pressure, though a cube keeps a shear stress of about 1 GPa, and aged them: it put a vacancy (neutral, and +2) or a proton at each O, or a hydride beside each metal atom, relaxed, undid that and relaxed again, and kept any form that was over 0.04 eV lower with no O–O or metal–metal bond. A wider search can still find lower ones. A sputtered or ALD film isn't made so, and its structure may differ.", "known_errors": {"hops": "At 14 sites of seven such defects in two compositions, r²SCAN's search was repeated with about twice the starts and paths. Two, of F and Cl in an O's place, found lower starts and hadn't ended. Of the others' 14 lowest barriers, eight stayed within 0.05 eV, and six fell, by 3 to 23%, so a lower hop is often missed. Converged again in cells four times as large, in r²SCAN at the lower cutoff, 13 barriers moved by 0.06 eV (root mean square; 4% of their mean), and one of them by about 20%. Another, which moves 26 atoms, didn't converge there. At the same structures, 94 r²SCAN barriers, none of them O₂'s, differed in VASP by 0.05 eV (root mean square; 4% of their mean), and the oxide ion's by 9%. Against the RPA at the same structures, 131 barriers of F, Cl, N₂ and the oxide ion differed by 8% in r²SCAN, 4% in HSE06, 5% in DD-PBE0 and 14% in HISS (root mean squares, over their mean of 1.3 eV). These defects' prefactors weren't tested, and nor was the harmonic approximation."}, "lab_check": {"hops": "We know of no measured barrier or rate that is surely this defect's, so these values are unchecked."}, "density_g/cm³": 5.27, "sites": "7 in 7 cells, each an O that was chosen beside its cell's widest void", "sites_at_which_a_hop_was_found,_by_charge": {"0": 7}, "the barrier of the lowest hop found at charge 0 (N₂ moves to another place), in eV": {"sites": 7, "mean": {"r²SCAN": 1.48, "HSE06": 1.52, "DD-PBE0": 1.54, "HISS": 1.62, "HSE06, relaxed": 1.52}, "standard_deviation": {"r²SCAN": 0.51, "HSE06": 0.54, "DD-PBE0": 0.54, "HISS": 0.56, "HSE06, relaxed": 0.54}, "least": {"r²SCAN": 0.9, "HSE06": 0.9, "DD-PBE0": 0.92, "HISS": 0.99, "HSE06, relaxed": 0.9}, "most": {"r²SCAN": 2.39, "HSE06": 2.47, "DD-PBE0": 2.51, "HISS": 2.63, "HSE06, relaxed": 2.47}}, "log10 of the rate per second of the lowest hop found at charge 0 (N₂ moves to another place), at 100 °C": {"sites": 7, "mean": {"r²SCAN": -7.0, "HSE06": -7.6, "DD-PBE0": -7.8, "HISS": -9.0, "HSE06, relaxed": -7.6}, "standard_deviation": {"r²SCAN": 7.0, "HSE06": 7.4, "DD-PBE0": 7.5, "HISS": 7.6, "HSE06, relaxed": 7.4}}, "log10 of the rate per second of the lowest hop found at charge 0 (N₂ moves to another place), at 250 °C": {"sites": 7, "mean": {"r²SCAN": -1.3, "HSE06": -1.7, "DD-PBE0": -1.9, "HISS": -2.7, "HSE06, relaxed": -1.7}, "standard_deviation": {"r²SCAN": 5.0, "HSE06": 5.3, "DD-PBE0": 5.4, "HISS": 5.5, "HSE06, relaxed": 5.3}}, "log10 of the rate per second of the lowest hop found at charge 0 (N₂ moves to another place), at 400 °C": {"sites": 7, "mean": {"r²SCAN": 1.9, "HSE06": 1.5, "DD-PBE0": 1.4, "HISS": 0.8, "HSE06, relaxed": 1.5}, "standard_deviation": {"r²SCAN": 3.9, "HSE06": 4.2, "DD-PBE0": 4.2, "HISS": 4.3, "HSE06, relaxed": 4.2}}}